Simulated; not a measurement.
{"series": "Slip in FeB-type TiSi", "what_changes": "the fault or slip", "about": "These values are gathered from the members' own records, and the series may have further members that aren't given here. A pair of members is compared in the methods that have both. The methods disagree on it if two put it in opposite orders, each by more than any stated margin, and it's otherwise too close to tell if one is within that margin. Signs are counted likewise. A percentage is null where the mean size is within the margin. Agreement between methods doesn't show that they're right.", "quantities": [{"quantity": "the highest energy on the straight path, in mJ/m²", "methods_and_checks": ["r²SCAN relaxed a member in the DFT code, with plane waves and PAW, and any other functional is a single point on that structure, scaled to its own volume but for HSE06 and TASK. The energy of slip hasn't been checked against measurements."], "members": [{"member": "slip by [0 0 1] on (0 1 0)", "note": "r²SCAN gave atoms moments of up to 0.57 μB, though the host isn't a magnet. It tends to overstate metals' magnetism.", "r2SCAN": 2256.0, "PBEsol": 2265.0, "RPBE": 2027.0, "LDA": 2346.0}, {"member": "slip by [0 1 0] on (0 0 1)", "note": "r²SCAN gave atoms moments of up to 0.49 μB, though the host isn't a magnet. It tends to overstate metals' magnetism.", "r2SCAN": 3113.0, "PBEsol": 3183.0, "RPBE": 2811.0, "LDA": 3293.0}, {"member": "slip by [0 1 0] on (1 0 1)", "note": "r²SCAN gave atoms moments of up to 0.58 μB, though the host isn't a magnet. It tends to overstate metals' magnetism.", "r2SCAN": 2874.0, "PBEsol": 2989.0, "RPBE": 2600.0, "LDA": 3110.0}, {"member": "slip by [1 0 0] on (0 1 0)", "note": "r²SCAN gave atoms moments of up to 0.3 μB, though the host isn't a magnet. It tends to overstate metals' magnetism.", "r2SCAN": 2349.0, "PBEsol": 2362.0, "RPBE": 2077.0, "LDA": 2463.0}], "agreement": {"margin": 5.0, "all methods": {"on_each_member's_sign": {"agree": 4, "disagree": 0}, "on_each_pair's_order": {"agree": 6, "disagree": 0}}, "PBEsol against r2SCAN": {"on_each_member's_sign": {"agree": 4, "disagree": 0}, "on_each_pair's_order": {"agree": 6, "disagree": 0}, "mean_difference": 51.8, "mean_absolute_difference_as_percent_of_the_mean_size": 2.0, "mean_absolute_difference_in_changes_between_members_as_percent_of_their_mean_size": 12.1}, "RPBE against r2SCAN": {"on_each_member's_sign": {"agree": 4, "disagree": 0}, "on_each_pair's_order": {"agree": 6, "disagree": 0}, "mean_difference": -269.0, "mean_absolute_difference_as_percent_of_the_mean_size": 10.2, "mean_absolute_difference_in_changes_between_members_as_percent_of_their_mean_size": 7.1}, "LDA against r2SCAN": {"on_each_member's_sign": {"agree": 4, "disagree": 0}, "on_each_pair's_order": {"agree": 6, "disagree": 0}, "mean_difference": 155.0, "mean_absolute_difference_as_percent_of_the_mean_size": 5.9, "mean_absolute_difference_in_changes_between_members_as_percent_of_their_mean_size": 16.3}}}]}